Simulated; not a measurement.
{"title": "Cl dissolved in ZrN, between its sites and at its vacancies", "series": ["Cl in conducting nitrides, at vacancies", "Cl in conducting nitrides, between the sites", "Light impurities in ZrN, at N vacancies", "Light impurities in ZrN, at Zr vacancies", "Light impurities in ZrN, between the sites"], "method": "Plane-wave PAW DFT in VASP 6.6.1, in a neutral periodic cell of the ideal crystal, of fixed size, with no spin–orbit coupling. The supercells have no spin, though PBEsol tested the guest's main structures for a moment. The learned potentials PET-OMat-S 1.0 and PET-MAD-S 1.6 proposed structures and shaped the optimiser's steps, and give none of the values. r²SCAN relaxed them with quicker settings: a coarse 2×2×2 k-mesh, a smearing of 0.2 eV, a cutoff of 400 eV, and softer PAW datasets, some with fewer semicore shells. Those also gave the guest's force constants, by central differences with the host held still. Its final energies are single points at 500 eV, with the recommended or harder datasets, on a 6×6×6 mesh in the coarse mesh's density (Harris's energy), extrapolated from a smearing of 0.1 eV to none. For those each structure was given any symmetry that it had within 0.1 Å, and stretched to those datasets' lattice, which was relaxed at 800 eV. r²SCAN+rVV10, PBEsol and RPBE gave single points at those structures on the coarse mesh, stretched to each one's own lattice (for r²SCAN+rVV10 only to first order, by the pressure), and take r²SCAN's correction for the mesh and its force constants. Each relaxed its own gases and elements.", "search": "Each potential relaxed the guest from starts all over the crystal and within 2.8 Å of each vacancy, and shook the lowest forms. Forms with a neighbour of another element in the vacancy, and the guest at that neighbour's site, were also sought. r²SCAN screened the unlike low ones by single points, and relaxed the likeliest. A lower form can be missed, and the guest meets no other defect or guest. Twenty random cases were searched again, harder and from another seed but with the same potentials. They gave no lower interstitial, and one trap that was 0.04 eV lower. ", "definitions": "A solution energy is that of putting one guest atom in the crystal, in the lowest form found, and is positive where that costs energy. It's static unless it has the zero-point energies, of the guest and the gas alone. At a vacancy the guest may take the empty site or lie beside it, and the removed atom joins its own pure element (N₂ gas; hexagonal close-packed Zr), so those energies are lower in a crystal that is poor in that element, and the sites are not for one equilibrium. A binding energy is that gained when an interstitial guest meets a vacancy that is already there. A solubility is the guests per host atom in equilibrium with 1 bar of each named gas, for an ideal gas and guests that don't meet. Above about −2 it only says how far the guest's activity must fall for the solution to be dilute, and any compound that the guest forms with the host would cap it. Values at a temperature count the guest's own harmonic vibrations and its equivalent places, but not the host's vibrations, expansion, melting or changes of phase, which can be worth a decade or two. A relaxation volume is the defect's swelling of the crystal at a fixed shape: the rise in the cell's pressure times its volume, over the bulk modulus for an even scaling of the perfect crystal. A free crystal's can differ much where the crystal is anisotropic or its atoms shift under pressure, and a small one even in sign. The strain energy is roughly what the even swelling would release, and hasn't been taken off.", "known_errors": "We found no sound measurement for this sort of guest and host, so these values are unchecked. In tests, a still finer mesh moved solution and binding energies by up to 0.07 eV (6%) in eight cases, harder datasets at 600 eV by up to 0.04 eV (1%) in six, and a self-consistent density moved five solution energies by up to 0.03 eV (1%). Seventeen metals' vacancies were within 3% of a second program's. The fine mesh's own correction can be 0.6 eV (20 to 60%), so the other methods, which borrow it, aren't wholly independent. The cell's size wasn't tested. Relaxation volumes come from the coarse mesh, and were up to 12% off for five interstitials, and probably about 20% for copper's vacancy, though one doubtful test gave 50%.", "doubts": ["Some of these results are doubtful; see the notes after them."], "host": {"name": "ZrN", "structure": "rock salt", "space_group": "Fm-3m (225)", "r²SCAN lattice constants, Å": [4.586, 4.586, 4.586], "r²SCAN bulk modulus, under a uniform stretch with no relaxation, GPa": 263, "supercell": "128 sites, about 13 Å or more from their images", "formation energy, eV per atom": {"r²SCAN": -1.94, "r²SCAN+rVV10": -2.03, "PBEsol": -1.94, "RPBE": -1.55}, "r²SCAN mean Bader charges, e": {"Zr": 1.96, "N": -1.96}}, "forms": {"as an interstitial": {"solution energy, eV": {"from Cl₂ gas": {"static": {"r²SCAN": 6.42, "r²SCAN+rVV10": 6.31, "PBEsol": 6.59, "RPBE": 6.66}, "with zero-point energies": {"r²SCAN": 6.47, "r²SCAN+rVV10": 6.36, "PBEsol": 6.64, "RPBE": 6.71}}, "from HCl, leaving H₂": {"static": {"r²SCAN": 7.39, "r²SCAN+rVV10": 7.28, "PBEsol": 7.52, "RPBE": 7.57}, "with zero-point energies": {"r²SCAN": 7.41, "r²SCAN+rVV10": 7.29, "PBEsol": 7.54, "RPBE": 7.59}}}, "agreement": "r²SCAN, r²SCAN+rVV10, PBEsol and RPBE put the static solution energy from Cl₂ gas from 6.31 to 6.66 eV, a spread of 5% of r²SCAN's value.", "log₁₀ of the solubility in this form": {"under Cl₂": {"100 °C": {"r²SCAN": -91.5, "r²SCAN+rVV10": -90.1, "PBEsol": -93.8, "RPBE": -94.8}, "400 °C": {"r²SCAN": -52.7, "r²SCAN+rVV10": -51.9, "PBEsol": -53.9, "RPBE": -54.5}, "800 °C": {"r²SCAN": -34.6, "r²SCAN+rVV10": -34.1, "PBEsol": -35.4, "RPBE": -35.8}}, "under HCl and H₂": {"100 °C": {"r²SCAN": -104.8, "r²SCAN+rVV10": -103.3, "PBEsol": -106.6, "RPBE": -107.3}, "400 °C": {"r²SCAN": -60.2, "r²SCAN+rVV10": -59.4, "PBEsol": -61.2, "RPBE": -61.6}, "800 °C": {"r²SCAN": -39.5, "r²SCAN+rVV10": -38.9, "PBEsol": -40.1, "RPBE": -40.3}}}, "r²SCAN's lowest form": {"form": "The guest is on a site of N, 0.37 Å from its centre. An atom of N (2.3 Å from the guest) lies off the sites, or shares one.", "guest's nearest atoms' distances, Å": {"N": [2.34, 2.97, 2.97, 2.97], "Zr": [2.41, 2.41, 2.41, 2.66, 2.66, 2.66]}, "guest's Bader charge, e": -0.92, "guest's Bader volume, Å³": 15.8, "quanta of the guest's vibrations, meV": [42, 42, 47], "relaxation volume, Å³": 23.2, "strain energy of the fixed cell, eV": 0.29, "atoms around the guest (x y z from it, Å)": "N 1.35 -1.35 -1.35; Zr -2.38 -0.24 -0.24; Zr 0.24 -0.24 2.38; Zr 0.24 2.38 -0.24; Zr 0.23 -2.64 -0.23; Zr 0.23 -0.23 -2.64; Zr 2.64 -0.23 -0.23; N 0.21 2.09 2.09; N -2.09 2.09 -0.21; N -2.09 -0.21 2.09; N 2.52 -0.21 2.06; N -2.06 -0.21 -2.52; N 2.52 2.06 -0.21; N 0.21 2.06 -2.52; N -2.06 -2.52 -0.21; N 0.21 -2.52 2.06"}}, "at the N vacancy": {"lone vacancy's formation energy, eV": {"r²SCAN": 3.48, "r²SCAN+rVV10": 3.66, "PBEsol": 3.41, "RPBE": 2.63}, "solution energy, with the making of the vacancy, eV": {"from Cl₂ gas": {"static": {"r²SCAN": 4.28, "r²SCAN+rVV10": 4.25, "PBEsol": 4.08, "RPBE": 4.02}, "with zero-point energies": {"r²SCAN": 4.32, "r²SCAN+rVV10": 4.29, "PBEsol": 4.13, "RPBE": 4.06}}, "from HCl, leaving H₂": {"static": {"r²SCAN": 5.25, "r²SCAN+rVV10": 5.21, "PBEsol": 5.02, "RPBE": 4.93}, "with zero-point energies": {"r²SCAN": 5.27, "r²SCAN+rVV10": 5.23, "PBEsol": 5.04, "RPBE": 4.94}}}, "binding energy, eV": {"static": {"r²SCAN": 5.62, "r²SCAN+rVV10": 5.72, "PBEsol": 5.91, "RPBE": 5.28}, "with zero-point energies": {"r²SCAN": 5.62, "r²SCAN+rVV10": 5.72, "PBEsol": 5.91, "RPBE": 5.28}}, "agreement": "r²SCAN, r²SCAN+rVV10, PBEsol and RPBE put the static binding energy from 5.28 to 5.91 eV, a spread of 11% of r²SCAN's value.", "log₁₀ of the vacancies per host atom that would trap half of the guests": {"100 °C": {"r²SCAN": -75.3, "r²SCAN+rVV10": -76.7, "PBEsol": -79.3, "RPBE": -70.7}, "400 °C": {"r²SCAN": -41.5, "r²SCAN+rVV10": -42.3, "PBEsol": -43.7, "RPBE": -39.0}, "800 °C": {"r²SCAN": -25.8, "r²SCAN+rVV10": -26.3, "PBEsol": -27.2, "RPBE": -24.2}}, "in r²SCAN": {"form": "The guest is on a site of N, 0.0 Å from its centre.", "guest's nearest atoms' distances, Å": {"Zr": [2.52, 2.52, 2.52, 2.52, 2.52, 2.52], "N": [3.25, 3.25, 3.25, 3.25, 3.25, 3.25, 3.25, 3.25, 3.25, 3.25, 3.25, 3.25]}, "guest's Bader charge, e": -1.04, "guest's Bader volume, Å³": 16.8, "quanta of the guest's vibrations, meV": [42, 42, 42], "relaxation volume, Å³": 11.7, "strain energy of the fixed cell, eV": 0.07, "atoms around the guest (x y z from it, Å)": "Zr -2.52 0.00 0.00; Zr 0.00 -2.52 0.00; Zr 0.00 0.00 2.52; Zr 0.00 0.00 -2.52; Zr 0.00 2.52 0.00; Zr 2.52 0.00 0.00; N 0.00 2.30 2.30; N 0.00 -2.30 -2.30; N 2.30 0.00 2.30; N 2.30 -2.30 0.00; N -2.30 0.00 -2.30; N -2.30 2.30 0.00; N 2.30 2.30 0.00; N 2.30 0.00 -2.30; N 0.00 2.30 -2.30; N -2.30 -2.30 0.00; N -2.30 0.00 2.30; N 0.00 -2.30 2.30"}}, "at the Zr vacancy": {"lone vacancy's formation energy, eV": {"r²SCAN": 2.6, "r²SCAN+rVV10": 2.85, "PBEsol": 3.43, "RPBE": 2.4}, "solution energy, with the making of the vacancy, eV": {"from Cl₂ gas": {"static": {"r²SCAN": 5.54, "r²SCAN+rVV10": 5.52, "PBEsol": 6.41, "RPBE": 5.92}, "with zero-point energies": {"r²SCAN": 5.57, "r²SCAN+rVV10": 5.55, "PBEsol": 6.45, "RPBE": 5.95}}, "from HCl, leaving H₂": {"static": {"r²SCAN": 6.51, "r²SCAN+rVV10": 6.49, "PBEsol": 7.35, "RPBE": 6.83}, "with zero-point energies": {"r²SCAN": 6.52, "r²SCAN+rVV10": 6.49, "PBEsol": 7.35, "RPBE": 6.83}}}, "binding energy, eV": {"static": {"r²SCAN": 3.47, "r²SCAN+rVV10": 3.64, "PBEsol": 3.6, "RPBE": 3.14}, "with zero-point energies": {"r²SCAN": 3.49, "r²SCAN+rVV10": 3.65, "PBEsol": 3.62, "RPBE": 3.16}}, "agreement": "r²SCAN, r²SCAN+rVV10, PBEsol and RPBE put the static binding energy from 3.14 to 3.64 eV, a spread of 14% of r²SCAN's value.", "log₁₀ of the vacancies per host atom that would trap half of the guests": {"100 °C": {"r²SCAN": -47.5, "r²SCAN+rVV10": -49.7, "PBEsol": -49.2, "RPBE": -43.0}, "400 °C": {"r²SCAN": -26.5, "r²SCAN+rVV10": -27.7, "PBEsol": -27.5, "RPBE": -24.0}, "800 °C": {"r²SCAN": -16.8, "r²SCAN+rVV10": -17.6, "PBEsol": -17.4, "RPBE": -15.3}}, "in r²SCAN": {"form": "The guest is on a site of Zr, 0.5 Å from its centre.", "guest's nearest atoms' distances, Å": {"N": [2.34, 2.61, 2.61, 2.61, 2.61, 2.92], "Zr": [2.75, 2.75, 2.75, 2.75]}, "guest's Bader charge, e": -0.7, "guest's Bader volume, Å³": 16.7, "quanta of the guest's vibrations, meV": [31, 31, 42], "relaxation volume, Å³": 7.9, "strain energy of the fixed cell, eV": 0.03, "atoms around the guest (x y z from it, Å)": "N 0.00 -2.34 0.00; N 2.55 0.56 0.00; N 0.00 0.56 -2.55; N 0.00 0.56 2.55; N -2.55 0.56 0.00; Zr 0.00 -1.69 -2.17; Zr 2.17 -1.69 0.00; Zr -2.17 -1.69 0.00; Zr 0.00 -1.69 2.17; N 0.00 2.92 0.00; Zr 2.27 0.51 2.27; Zr -2.27 0.51 -2.27; Zr 2.27 0.51 -2.27; Zr -2.27 0.51 2.27"}}}, "notes_on_the_results": {"doubts": ["The fixed cell holds 0.29 eV of strain with the lowest interstitial, and in a larger one its energy would probably be lower by half of that or more."]}, "run_times": ["a perfect crystal, relaxed in r²SCAN in VASP, 3 runs (2 atoms): 53 to 218 s each on 32 vCPUs (AMD EPYC).", "a perfect crystal, relaxed in PBEsol in VASP, 2 runs (2 atoms): 59 to 96 s each on 32 vCPUs (AMD EPYC).", "a perfect crystal, relaxed in RPBE in VASP, 2 runs (2 atoms): 71 to 82 s each on 32 vCPUs (AMD EPYC).", "a perfect crystal, relaxed in r²SCAN+rVV10 in VASP, 2 runs (2 atoms): 97 to 293 s each on 32 vCPUs (AMD EPYC, Intel Xeon).", "a reference gas, relaxed in r²SCAN in VASP, with its vibrations, 4 runs (2 atoms): 197 to 351 s each on 16 vCPUs (AMD EPYC).", "a reference gas, relaxed in PBEsol in VASP, with its vibrations, 4 runs (2 atoms): 118 to 195 s each on 16 vCPUs (AMD EPYC).", "a reference gas, relaxed in RPBE in VASP, with its vibrations, 4 runs (2 atoms): 90 to 185 s each on 16 vCPUs (AMD EPYC).", "a reference gas, relaxed in r²SCAN+rVV10 in VASP, with its vibrations, 4 runs (2 atoms): 550 to 1,448 s each on 16 vCPUs (AMD EPYC).", "single points in r²SCAN and r²SCAN+rVV10 in VASP, with Bader charges by critic2, and r²SCAN's levels on the fine mesh, 7 runs (127 to 129 atoms): 3,860 to 7,351 s each on 32 vCPUs (AMD EPYC, Intel Xeon).", "a PBEsol single point in VASP, on the coarse mesh, 7 runs (127 to 129 atoms): 627 to 1,409 s each on 16 vCPUs (AMD EPYC, Intel Xeon).", "a RPBE single point in VASP, on the coarse mesh, 7 runs (127 to 129 atoms): 791 to 1,503 s each on 16 vCPUs (AMD EPYC, Intel Xeon).", "a search for forms and paths with the learned potential PET-OMat-S 1.0, which only proposes structures (129 atoms): 1,720 s on 8 vCPUs (AMD EPYC).", "a search for forms and paths with the learned potential PET-MAD-S 1.6, which only proposes structures (129 atoms): 1,426 s on 8 vCPUs (Intel Xeon).", "the choice of the next runs, with any further paths from the learned potential PET-OMat-S 1.0, 4 runs: 2 to 5 s each on 4 vCPUs (AMD EPYC).", "a r²SCAN single point in VASP, to screen a proposed structure, 18 runs (128 to 129 atoms): 813 to 1,766 s each on 16 vCPUs (AMD EPYC, Intel Xeon).", "a r²SCAN relaxation in VASP, with the guest's force constants, 4 runs (128 to 129 atoms): 2,488 to 4,442 s each on 32 vCPUs (AMD EPYC).", "a r²SCAN search for a saddle in VASP, with the guest's force constants and a descent to its ends (129 atoms): 9,075 s on 32 vCPUs (AMD EPYC).", "PBEsol single points in VASP, with and without spin, 4 runs (128 to 129 atoms): 1,976 to 3,584 s each on 16 vCPUs (AMD EPYC, Intel Xeon).", "a search for single sites' forms with the learned potential PET-MAD-S 1.6, which only proposes structures, 2 runs (127 atoms): 425 to 513 s each on 4 vCPUs (AMD EPYC).", "a search for single sites' forms with the learned potential PET-OMat-S 1.0, which only proposes structures, 2 runs (127 atoms): 421 to 538 s each on 4 vCPUs (AMD EPYC).", "a r²SCAN relaxation in VASP, 2 runs (127 atoms): 2,337 to 2,758 s each on 32 vCPUs (AMD EPYC).", "a search for the guest's forms at a vacancy with the learned potential PET-OMat-S 1.0, which only proposes structures, 4 runs (128 atoms): 103 to 197 s each on 8 vCPUs (AMD EPYC).", "a search for the guest's forms at a vacancy with the learned potential PET-MAD-S 1.6, which only proposes structures, 2 runs (128 atoms): 144 to 179 s each on 8 vCPUs (AMD EPYC)."]}